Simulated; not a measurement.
{"series": "Adsorption of the compounds MCl5 on fluorinated monoclinic HfO₂(-111), with 18.3 F per nm²", "what_changes": "the central atom M", "about": "These values are gathered from the members' own records, and the series may have further members that aren't given here. A pair of members is compared in the methods that have both. The methods disagree on it if two put it in opposite orders, each by more than any stated margin, and it's otherwise too close to tell if one is within that margin. Signs are counted likewise. A percentage is null where the mean size is within the margin. Agreement between methods doesn't show that they're right.", "quantities": [{"quantity": "adsorption energy, in eV", "methods_and_checks": ["Plane-wave PAW DFT, with one adsorbate in a periodic slab's cell. A learned potential proposed the poses, r²SCAN+rVV10 relaxed the best, and the other functionals took its lowest structure, which they relaxed again on metals and left as it was elsewhere, so another form may be lower in them. Each value is for the lowest structure found in which the adsorbate stays whole, counted from the clean slab and the free adsorbate, and is negative for binding. A member that reacted in every start, or in effect in its lowest structure, is missing. Reactions weren't searched for and no barrier was calculated, so a member with no remark on a lower product may be only metastable too. Members can also differ in their cell, as each one's coverage shows, and unlike surfaces in their slab's thickness and in how fully they're ended."], "members": [{"member": "NbCl5", "note": "0.8 per nm²; Cl bonded to the surface's Hf at 2.43 Å, with 1 Nb–Cl bond much stretched, with 2 Hf–O and 3 Hf–F bonds of the slab opened; counted from a metastable form of the clean slab; its class is unchecked against measurements; its own record has a doubt", "r²SCAN+rVV10": -1.16, "rev-vdW-DF2": -1.01, "RPBE-D3": -1.13, "HSE06-D3": -1.36, "ωB97M-V": -1.33}, {"member": "MoCl5", "note": "0.8 per nm²; Cl bonded to the surface's Hf at 2.45 Å, with 1 Mo–Cl bond much stretched, with 2 Hf–O and 3 Hf–F bonds of the slab opened; counted from a metastable form of the clean slab; its class is unchecked against measurements; its own record has a doubt", "r²SCAN+rVV10": -1.17, "rev-vdW-DF2": -0.99, "RPBE-D3": -1.13, "HSE06-D3": -1.37, "ωB97M-V": -1.31}, {"member": "TaCl5", "note": "0.8 per nm²; Cl bonded to the surface's Hf at 2.46 Å, with 1 Ta–Cl bond much stretched, with 2 Hf–O and 3 Hf–F bonds of the slab opened; counted from a metastable form of the clean slab; its class is unchecked against measurements; its own record has a doubt", "r²SCAN+rVV10": -1.2, "rev-vdW-DF2": -1.01, "RPBE-D3": -1.05, "HSE06-D3": -1.39, "ωB97M-V": -1.36}, {"member": "WCl5", "note": "0.8 per nm²; Cl bonded to the surface's Hf at 2.49 Å, with 2 Hf–O and 3 Hf–F bonds of the slab opened; counted from a metastable form of the clean slab; its class is unchecked against measurements", "r²SCAN+rVV10": -1.22, "rev-vdW-DF2": -1.02, "RPBE-D3": -1.07, "HSE06-D3": -1.42, "ωB97M-V": -1.37}], "agreement": {"margin": 0.05, "all methods": {"on_each_member's_sign": {"agree": 4, "disagree": 0}, "on_each_pair's_order": {"agree": 0, "disagree": 2, "too_close_to_tell": 4}}, "rev-vdW-DF2 against r²SCAN+rVV10": {"on_each_member's_sign": {"agree": 4, "disagree": 0}, "on_each_pair's_order": {"agree": 0, "disagree": 0, "too_close_to_tell": 6}, "mean_difference": 0.18, "mean_absolute_difference_as_percent_of_the_mean_size": 15.2, "mean_absolute_difference_in_changes_between_members_as_percent_of_their_mean_size": null}, "RPBE-D3 against r²SCAN+rVV10": {"on_each_member's_sign": {"agree": 4, "disagree": 0}, "on_each_pair's_order": {"agree": 0, "disagree": 1, "too_close_to_tell": 5}, "mean_difference": 0.0925, "mean_absolute_difference_as_percent_of_the_mean_size": 7.8, "mean_absolute_difference_in_changes_between_members_as_percent_of_their_mean_size": null}, "HSE06-D3 against r²SCAN+rVV10": {"on_each_member's_sign": {"agree": 4, "disagree": 0}, "on_each_pair's_order": {"agree": 1, "disagree": 0, "too_close_to_tell": 5}, "mean_difference": -0.198, "mean_absolute_difference_as_percent_of_the_mean_size": 16.6, "mean_absolute_difference_in_changes_between_members_as_percent_of_their_mean_size": null}, "ωB97M-V against r²SCAN+rVV10": {"on_each_member's_sign": {"agree": 4, "disagree": 0}, "on_each_pair's_order": {"agree": 0, "disagree": 0, "too_close_to_tell": 6}, "mean_difference": -0.155, "mean_absolute_difference_as_percent_of_the_mean_size": 13.1, "mean_absolute_difference_in_changes_between_members_as_percent_of_their_mean_size": null}}}]}